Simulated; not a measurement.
{"property": "energy of slip along a plane", "host": "AlN", "host_structure": "wurtzite", "slip": "slip by 1/3[1 -1 0 0] on (0 0 0 1), in the glide set", "condition": "2×10²⁰ free holes per cm³", "series": ["The slip by 1/3[1 -1 0 0] on (0 0 0 1), in the glide set in wurtzite AlN, by free carriers"], "definition": "It's the generalised stacking-fault energy: the excess over the perfect crystal, for each unit of area, as the crystal above a plane slips on that below. Its highest value is the unstable fault energy, and isn't a dislocation's Peierls barrier. On the straight path the atoms and the cell relax only along the normal. No atom relaxes along the vector, and the plane keeps its smallest cell, so a lower route may exist. Where the plane has unlike gaps between its layers of atoms, the curve is for one of them, which the structure shows. The carriers have a uniform background of opposite charge in place of dopants, in the neutral crystal's lattice. The smearing weakens their binding, and a deep level can draw only on the carriers of this short cell.", "method": "r²SCAN, with plane waves and PAW, in a leaning periodic cell of 16 atoms with no vacuum, and one slip plane in its 20 Å. The learned potential PET-MAD mapped 77 shifts, up to 0.6 Å to either side of the straight path, in the unstrained neutral crystal. It found no route over 4% lower, and r²SCAN's top fell by under 2% when it was shaken and freed sideways. The plane waves faded out smoothly about a cutoff of 510 eV, with Gaussian smearing of 0.1 eV, and energies are taken to zero width. It was relaxed on 12×12×1 k-points, and its energy is on 26×26×2. The DFT code's search for lower electronic states ran on each final structure, and included magnetic ones. HSE06, PBEsol and LDA repeated the highest points and the end as single points on r²SCAN's structures, at 480, 480 and 480 eV. The structures were scaled by 1.002 for PBEsol and 0.994 for LDA, which brings the pure host to that functional's own volume. HSE06 took the coarser mesh, and its energies add r²SCAN's change from that to the finer one. There is no spin–orbit coupling, and no vibration or temperature. Neighbours are listed out to 2.30 Å, or to 1.22 times the nearest one's distance if that is more.", "known_errors": "The energy of slip hasn't been checked against measurements. Cells half as long again moved six curves' tops by 0.3% on average. A search on a wider grid, with about four times the points, found no lower unbroken path for any of 20 curves drawn at random. The effect of strain or of carriers hasn't been checked against measurements.", "geometry_r2SCAN": {"vector_in_the_printed_cells_ang": [0.0, 1.794, 0.0], "its_length_ang": 1.794, "gap_between_the_atomic_planes_ang": 0.588}, "straight_path": {"highest_energy_mJ_per_m2": {"r2SCAN": 2387, "HSE06": 2394, "PBEsol": 2265, "LDA": 2390}, "agreement": "The methods agree on the sign. They span 129, or 5% of their mean size.", "its_share_of_the_vector": 0.5, "steepest_slope_r2SCAN_GPa": 41.17, "curve_r2SCAN": {"share_of_the_vector": [0.1, 0.2, 0.3, 0.4, 0.5, 0.6, 0.7, 0.8, 0.9, 1.0], "energy_mJ_per_m2": [357, 1057, 1739, 2209, 2387, 2254, 1830, 1195, 540, 208], "restoring_stress_GPa": [33.9, 41.06, 33.27, 18.45, 1.24, -15.94, -30.66, -38.4, -31.61, 0.0], "expansion_along_the_normal_ang": [0.04, 0.1, 0.17, 0.21, 0.23, 0.23, 0.2, 0.15, 0.1, 0.07], "shortest_distance_across_the_plane_ang": ["N–Al 1.82", "N–Al 1.78", "N–Al 1.76", "N–Al 1.75", "N–Al 1.74", "N–Al 1.75", "N–Al 1.76", "N–Al 1.79", "N–Al 1.83", "N–Al 1.90"]}, "at_the_highest_point_r2SCAN": {"on_the_coarser_mesh_mJ_per_m2": 2382, "nearest_inequivalent_atoms": [{"element": "N", "height_ang": -2.88, "neighbours_ang": "4 Al at 1.891", "bader_charge_e": -2.49}, {"element": "Al", "height_ang": -2.28, "neighbours_ang": "1 N at 1.882, 3 N at 1.891", "bader_charge_e": 2.5}, {"element": "N", "height_ang": -0.4, "neighbours_ang": "2 Al at 1.745, 1 Al at 1.882", "bader_charge_e": -2.44}, {"element": "Al", "height_ang": 0.4, "neighbours_ang": "2 N at 1.745, 1 N at 1.881", "bader_charge_e": 2.47}, {"element": "N", "height_ang": 2.28, "neighbours_ang": "1 Al at 1.881, 3 Al at 1.897", "bader_charge_e": -2.51}, {"element": "Al", "height_ang": 2.89, "neighbours_ang": "1 N at 1.883, 3 N at 1.897", "bader_charge_e": 2.5}], "cell_ang": [[3.107, 0.0, 0.0], [1.554, 2.691, 0.0], [0.0, 0.897, 20.143]], "atoms_ang": ["Al 1.554 0.897 0.288", "N 1.554 0.897 2.175", "Al 3.107 1.794 2.783", "N 3.107 1.794 4.672", "Al 1.554 0.897 5.278", "N 1.554 0.897 7.169", "Al 3.107 1.794 7.768", "N 3.107 1.794 9.650", "Al 1.554 1.794 10.444", "N 1.554 1.794 12.324", "Al 3.107 2.691 12.941", "N 3.107 2.691 14.823", "Al 1.554 1.794 15.438", "N 1.554 1.794 17.322", "Al 3.107 2.691 17.935", "N 3.107 2.691 19.821"]}}, "energy_at_the_straight_path's_end_mJ_per_m2": {"r2SCAN": 208, "HSE06": 229, "PBEsol": 192, "LDA": 197}, "perfect_crystal_r2SCAN": {"space_group": "P6_3mc (186)", "unstrained_cell_to_which_the_indices_refer": {"a_ang": 3.107, "b_ang": 3.107, "c_ang": 4.979, "alpha": 90.0, "beta": 90.0, "gamma": 120.0}, "bulk_modulus_at_fixed_shape_and_sites_GPa": 211, "unstrained_gap_eV": 4.91, "atoms": [{"element": "Al", "neighbours_ang": "3 N at 1.888, 1 N at 1.901", "bader_charge_e": 2.5}, {"element": "N", "neighbours_ang": "3 Al at 1.888, 1 Al at 1.901", "bader_charge_e": -2.5}]}, "run_times": ["r²SCAN relaxation of the perfect crystal, in the DFT code (4 atoms): 10 s on 8 vCPUs (AMD EPYC).", "a search of paths of slip on the learned potential PET-MAD (12 atoms): 21 s on 16 vCPUs (AMD EPYC).", "r²SCAN single points of the perfect crystal, in the DFT code (16 atoms): 26 s on 8 vCPUs (AMD EPYC).", "r²SCAN relaxations and single points along a slip, in the DFT code, 2 runs (16 atoms): 142 to 1,536 s each on 16 vCPUs (AMD EPYC, Intel Xeon).", "HSE06 single points on r²SCAN's structures, in the DFT code (16 atoms): 452 s on 16 vCPUs (Intel Xeon).", "PBEsol search for the perfect crystal's volume, in the DFT code (4 atoms): 4 s on 8 vCPUs (AMD EPYC).", "PBEsol single points on r²SCAN's structures, in the DFT code (16 atoms): 96 s on 16 vCPUs (Intel Xeon).", "LDA search for the perfect crystal's volume, in the DFT code (4 atoms): 4 s on 8 vCPUs (AMD EPYC).", "LDA single points on r²SCAN's structures, in the DFT code (16 atoms): 111 s on 16 vCPUs (Intel Xeon)."]}